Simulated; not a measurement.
{"formula": "Y5Sc5Sn6", "space_group": "Amm2", "property": "magnetic ground state among collinear orders", "method": {"name": "r²SCAN", "program": "dft", "known_error": "On metals with no moment on V to Ni or in an f shell in our tests, it told rightly whether a magnet has a net moment or is an antiferromagnet in 4 of 7, gave moments to 7 of 18 that have no magnetic order, and made weak magnets' moments several times too large. Its competing phases and elements may have used any of our builds. Put on one zero, their energies agreed within 0.13 meV per atom in nine of ten, but about one magnetic run in fifty ended in another state."}, "notes": ["The moments are spins alone, and a site's is that within a sphere whose radius is about 0.4 of its atom's shortest bond.", "A label such as Y1 counts that element's sites, in the structure's order.", "The values with spin–orbit coupling rest on a further run, with no atom moved and the spins started along c. All the others leave it out.", "The polarisation is averaged over about 0.1 eV."], "caution": "Some of these results are doubtful; see the notes after them.", "values": {"magnetic_order": "ferromagnetic", "kind_of_order_is_decided_in_this_method": false, "net_moment_μB_per_formula_unit": 1.3, "magnetisation_T": 0.037, "site_moments_μB": {"Y1": 0.04, "Y2": 0.04, "Y3": 0.05, "Sc1": 0.06, "Sc2": 0.13}, "spin_polarisation_at_fermi_level_percent": 14, "with_spin_orbit": {"net_spin_moment_μB_per_formula_unit": 1.37}, "without_it_on_the_same_k_points": {"net_spin_moment_μB_per_formula_unit": 1.37}, "list_of_orders": [{"order": "parallel spins", "energy_meV_per_magnetic_atom": 0}, {"order": "no moments", "energy_meV_per_magnetic_atom": 2.7}]}, "structure": {"cell": {"a": 6.264, "b": 15.059, "c": 8.757}, "sites": [["Y", "2a", 0, 0, 0], ["Y", "4d", 0, 0.1189, 0.3644], ["Y", "4e", 0.5, 0.1199, 0.1241], ["Sc", "2b", 0.5, 0, 0.4876], ["Sc", "8f", 0.2506, 0.1672, 0.7441], ["Sn", "2a", 0, 0, 0.6437], ["Sn", "2b", 0.5, 0, 0.8397], ["Sn", "4d", 0, 0.2002, 0.0446], ["Sn", "4e", 0.5, 0.1955, 0.4457]], "relaxed_in": "r²SCAN", "starting_structure": "a guess, made by putting other elements into another crystal's structure, and relaxing or resizing it with learned potentials"}, "ground_state": {"method": "r²SCAN", "program": "dft", "energy_above_hull_meV_per_atom": 4}, "notes_on_the_results": {"notes": ["By their coarse meshes of k-points, the list's energies can be several meV off.", "The magnetic order is undecided, since the lowest states are too close to rank with confidence. One of them has no moments, and the values are for another. DFT often gives a metal weak moments that the real one lacks, so this one's may not be real.", "This is the lowest state found from seven collinear starts. The list's distances and energies, per Sc, are from rougher runs with fewer k-points, on the structure relaxed from parallel spins. With the full k-points, and relaxed only where that promised a gain, the best other state lies 1.9 meV per Sc higher."]}}